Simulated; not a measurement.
{"series": "Adsorption of HfCp2Me2 on Si(100)", "what_changes": "how the surface is ended", "about": "These values are gathered from the members' own records, and the series may have further members that aren't given here. A pair of members is compared in the methods that have both. The methods disagree on it if two put it in opposite orders, each by more than any stated margin, and it's otherwise too close to tell if one is within that margin. Signs are counted likewise. A percentage is null where the mean size is within the margin. Agreement between methods doesn't show that they're right.", "quantities": [{"quantity": "adsorption energy, in eV", "methods_and_checks": ["Plane-wave PAW DFT, with one adsorbate in a periodic slab's cell. A learned potential proposed the poses, r²SCAN+rVV10 relaxed the best, and the other functionals took its lowest structure, which they relaxed again on metals and left as it was elsewhere, so another form may be lower in them. Each value is for the lowest structure found in which the adsorbate stays whole, counted from the clean slab and the free adsorbate, and is negative for binding. A member that reacted in every start, or in effect in its lowest structure, is missing. Reactions weren't searched for and no barrier was calculated, so a member with no remark on a lower product may be only metastable too. Members can also differ in their cell, as each one's coverage shows, and unlike surfaces in their slab's thickness and in how fully they're ended."], "members": [{"member": "Si(100)-(2×1), with one Cl on each dimer atom", "note": "0.8 per nm²; no bond to the surface; the search also met a lower product of a reaction, at -1.95 eV in r²SCAN+rVV10; its class is unchecked against measurements", "r²SCAN+rVV10": -0.52, "rev-vdW-DF2": -0.46, "RPBE-D3": -0.47, "HSE06-D3": -0.57, "ωB97M-V": -0.6}, {"member": "Si(100)-(2×1), with one H on each dimer atom", "note": "0.8 per nm²; no bond to the surface; its class is unchecked against measurements", "r²SCAN+rVV10": -0.52, "rev-vdW-DF2": -0.5, "RPBE-D3": -0.5, "HSE06-D3": -0.68, "ωB97M-V": -0.68}, {"member": "Si(100)-(2×1), with one OH and one H on each dimer, and every OH on the same side of the row", "note": "0.8 per nm²; no bond to the surface; counted from a metastable form of the clean slab; its class is unchecked against measurements", "r²SCAN+rVV10": -0.77, "rev-vdW-DF2": -0.71, "RPBE-D3": -0.73, "HSE06-D3": -0.86, "ωB97M-V": -0.86}], "agreement": {"margin": 0.05, "all methods": {"on_each_member's_sign": {"agree": 3, "disagree": 0}, "on_each_pair's_order": {"agree": 2, "disagree": 0, "too_close_to_tell": 1}}, "rev-vdW-DF2 against r²SCAN+rVV10": {"on_each_member's_sign": {"agree": 3, "disagree": 0}, "on_each_pair's_order": {"agree": 2, "disagree": 0, "too_close_to_tell": 1}, "mean_difference": 0.0467, "mean_absolute_difference_as_percent_of_the_mean_size": 7.7, "mean_absolute_difference_in_changes_between_members_as_percent_of_their_mean_size": 16.0}, "RPBE-D3 against r²SCAN+rVV10": {"on_each_member's_sign": {"agree": 3, "disagree": 0}, "on_each_pair's_order": {"agree": 2, "disagree": 0, "too_close_to_tell": 1}, "mean_difference": 0.0367, "mean_absolute_difference_as_percent_of_the_mean_size": 6.1, "mean_absolute_difference_in_changes_between_members_as_percent_of_their_mean_size": 12.0}, "HSE06-D3 against r²SCAN+rVV10": {"on_each_member's_sign": {"agree": 3, "disagree": 0}, "on_each_pair's_order": {"agree": 2, "disagree": 0, "too_close_to_tell": 1}, "mean_difference": -0.1, "mean_absolute_difference_as_percent_of_the_mean_size": 16.6, "mean_absolute_difference_in_changes_between_members_as_percent_of_their_mean_size": 44.0}, "ωB97M-V against r²SCAN+rVV10": {"on_each_member's_sign": {"agree": 3, "disagree": 0}, "on_each_pair's_order": {"agree": 2, "disagree": 0, "too_close_to_tell": 1}, "mean_difference": -0.11, "mean_absolute_difference_as_percent_of_the_mean_size": 18.2, "mean_absolute_difference_in_changes_between_members_as_percent_of_their_mean_size": 32.0}}}]}